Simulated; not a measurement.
{"series": "The (100) films of Ni (fcc)", "what_changes": "the thickness", "about": "These values are gathered from the members' own records, and the series may have further members that aren't given here. A pair of members is compared in the methods that have both. The methods disagree on it if two put it in opposite orders, each by more than any stated margin, and it's otherwise too close to tell if one is within that margin. Signs are counted likewise. A percentage is null where the mean size is within the margin. Agreement between methods doesn't show that they're right.", "quantities": [{"quantity": "the ballistic conductance per area along [011], in 1/(fΩ m²)", "methods_and_checks": ["Plane-wave DFT in VASP, for perfect, free-standing cuts through the crystal, relaxed in PBEsol in their shortest repeat, and scaled to each other method's lattice. Sizes are nominal. The ballistic conductance counts the open channels at 300 K, and isn't a resistivity. It hasn't been checked against measurements."], "members": [{"member": "0.52 nm, of Ni3", "PBEsol": 1.8, "r²SCAN": 1.72, "RPBE": 1.67}, {"member": "0.69 nm, of Ni4", "PBEsol": 1.65, "r²SCAN": 1.58, "RPBE": 1.59}, {"member": "1.21 nm, of Ni7", "PBEsol": 1.63, "r²SCAN": 1.59, "RPBE": 1.52}, {"member": "1.73 nm, of Ni10", "note": "A start with moments didn't settle or gave no result, so a lower magnetic state may be missed.", "PBEsol": 1.62, "r²SCAN": 1.56, "RPBE": 1.52}, {"member": "2.94 nm, of Ni17", "PBEsol": 1.64, "r²SCAN": 1.56, "RPBE": 1.52}], "agreement": {"margin": 0.06, "all methods": {"on_each_member's_sign": {"agree": 5, "disagree": 0}, "on_each_pair's_order": {"agree": 4, "disagree": 0, "too_close_to_tell": 6}}, "r²SCAN against PBEsol": {"on_each_member's_sign": {"agree": 5, "disagree": 0}, "on_each_pair's_order": {"agree": 4, "disagree": 0, "too_close_to_tell": 6}, "mean_difference": -0.066, "mean_absolute_difference_as_percent_of_the_mean_size": 4.0, "mean_absolute_difference_in_changes_between_members_as_percent_of_their_mean_size": 26.3}, "RPBE against PBEsol": {"on_each_member's_sign": {"agree": 5, "disagree": 0}, "on_each_pair's_order": {"agree": 4, "disagree": 0, "too_close_to_tell": 6}, "mean_difference": -0.104, "mean_absolute_difference_as_percent_of_the_mean_size": 6.2, "mean_absolute_difference_in_changes_between_members_as_percent_of_their_mean_size": 42.1}}}, {"quantity": "the ballistic conductance per area along [001], in 1/(fΩ m²)", "methods_and_checks": ["Plane-wave DFT in VASP, for perfect, free-standing cuts through the crystal, relaxed in PBEsol in their shortest repeat, and scaled to each other method's lattice. Sizes are nominal. The ballistic conductance counts the open channels at 300 K, and isn't a resistivity. It hasn't been checked against measurements."], "members": [{"member": "0.52 nm, of Ni3", "PBEsol": 1.77, "r²SCAN": 1.66, "RPBE": 1.63}, {"member": "0.69 nm, of Ni4", "PBEsol": 1.64, "r²SCAN": 1.54, "RPBE": 1.57}, {"member": "1.21 nm, of Ni7", "PBEsol": 1.66, "r²SCAN": 1.59, "RPBE": 1.54}, {"member": "1.73 nm, of Ni10", "note": "A start with moments didn't settle or gave no result, so a lower magnetic state may be missed.", "PBEsol": 1.64, "r²SCAN": 1.54, "RPBE": 1.52}, {"member": "2.94 nm, of Ni17", "PBEsol": 1.65, "r²SCAN": 1.54, "RPBE": 1.53}], "agreement": {"margin": 0.06, "all methods": {"on_each_member's_sign": {"agree": 5, "disagree": 0}, "on_each_pair's_order": {"agree": 3, "disagree": 0, "too_close_to_tell": 7}}, "r²SCAN against PBEsol": {"on_each_member's_sign": {"agree": 5, "disagree": 0}, "on_each_pair's_order": {"agree": 4, "disagree": 0, "too_close_to_tell": 6}, "mean_difference": -0.098, "mean_absolute_difference_as_percent_of_the_mean_size": 5.9, "mean_absolute_difference_in_changes_between_members_as_percent_of_their_mean_size": null}, "RPBE against PBEsol": {"on_each_member's_sign": {"agree": 5, "disagree": 0}, "on_each_pair's_order": {"agree": 3, "disagree": 0, "too_close_to_tell": 7}, "mean_difference": -0.114, "mean_absolute_difference_as_percent_of_the_mean_size": 6.8, "mean_absolute_difference_in_changes_between_members_as_percent_of_their_mean_size": null}}}, {"quantity": "the excess energy over the bulk and any surplus element, for the nominal surface, as a mean of both faces, in J/m²", "methods_and_checks": ["Plane-wave DFT in VASP, for perfect, free-standing cuts through the crystal, relaxed in PBEsol in their shortest repeat, and scaled to each other method's lattice. Sizes are nominal. The ballistic conductance counts the open channels at 300 K, and isn't a resistivity. It hasn't been checked against measurements."], "members": [{"member": "0.52 nm, of Ni3", "PBEsol": 2.63, "r²SCAN": 2.56, "RPBE": 1.97}, {"member": "0.69 nm, of Ni4", "PBEsol": 2.63, "r²SCAN": 2.53, "RPBE": 1.96}, {"member": "1.21 nm, of Ni7", "PBEsol": 2.63, "r²SCAN": 2.53, "RPBE": 1.96}, {"member": "1.73 nm, of Ni10", "note": "A start with moments didn't settle or gave no result, so a lower magnetic state may be missed.", "PBEsol": 2.62, "r²SCAN": 2.53, "RPBE": 1.96}, {"member": "2.94 nm, of Ni17", "PBEsol": 2.63, "r²SCAN": 2.53, "RPBE": 1.96}], "agreement": {"margin": 0.03, "all methods": {"on_each_member's_sign": {"agree": 5, "disagree": 0}, "on_each_pair's_order": {"agree": 0, "disagree": 0, "too_close_to_tell": 10}}, "r²SCAN against PBEsol": {"on_each_member's_sign": {"agree": 5, "disagree": 0}, "on_each_pair's_order": {"agree": 0, "disagree": 0, "too_close_to_tell": 10}, "mean_difference": -0.092, "mean_absolute_difference_as_percent_of_the_mean_size": 3.5, "mean_absolute_difference_in_changes_between_members_as_percent_of_their_mean_size": null}, "RPBE against PBEsol": {"on_each_member's_sign": {"agree": 5, "disagree": 0}, "on_each_pair's_order": {"agree": 0, "disagree": 0, "too_close_to_tell": 10}, "mean_difference": -0.666, "mean_absolute_difference_as_percent_of_the_mean_size": 25.3, "mean_absolute_difference_in_changes_between_members_as_percent_of_their_mean_size": null}}}]}